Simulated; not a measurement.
{"material": "P-4m2 InGaSb₂(001) [zincblende (100)] on Fm-3m CaS(100)", "family": "junctions of semiconductors and insulators", "design": {"substrate": "CaS", "film": "InGaSb2", "fit": 1}, "method": "One abrupt interface between two stoichiometric slabs in vacuum, at 0 K, with the film strained to the substrate. Indices are on the axes of each space group's standard setting. Each crystal was relaxed beforehand in r²SCAN+rVV10 in VASP. The learned potential PET-MAD ranked its faces and endings, and with D3 chose the arrangement, and but for magnetic metals and some other magnets set the film's thinning and inner displacements and each slab's far face, which DFT holds as they are. r²SCAN+rVV10 in our DFT code (PAW, 480 eV, dipole correction) relaxed up to 6 Å on each side of the interface, and the same atoms of each slab alone, for up to three pairs of endings. The values are those of the pair with the highest work of separation less the cost of its two cuts, which is the potential's less what the bare slabs gain in DFT. Band edges are those of the unstrained bulk crystals in HSE06, plus any spin–orbit shift from r²SCAN in VASP, lined up by the atoms' potentials in each slab's middle, and followed to the interface along any field there.", "check_against_measurements": {"summary": "The valence offsets were compared with published measurements on 103 pairs, whatever face was measured, and the conduction offsets on 40, many of them derived from measured gaps. They were 0.91 and 0.93 eV off (root mean square). Half of the valence offsets were within 0.38 eV, but 19 missed by over 1 eV, and the worst by 3.9 eV. Sorted afterwards, those with a face that is said to be made neutral by a partly filled plane, or with a warning of a field, did no better than predicting no change, and those with a gap of over 6 eV were about 1.2 eV off. The work and the dipole are unchecked. About a fifth of the library was added after this comparison: most of its magnets, ordered alloys and semimetals, every crystal of over 24 atoms, and those with Pr, Nd or a noble gas.", "properties": {"valence offset": {"bar": "missed, with a mean error in a change of 0.92 eV, against a bar of 0.35 and 1.76 for predicting no change", "least_change_taken_as_resolved": "0.95 eV"}, "conduction offset": {"bar": "missed, with a mean error in a change of 0.70 eV, against a bar of 0.35 and 1.42 for predicting no change", "least_change_taken_as_resolved": "0.95 eV"}}}, "warnings": ["Under this face, InGaSb₂'s ordered cell has planes with unlike shares of In and Ga, where a random alloy's are alike. So its bare levels and the values belong to this ordering and ending, and needn't be the alloy's.", "InGaSb₂ is a small ordered cell, which stands for a crystal whose mixed atoms are usually disordered. Its gap and band edges may differ from a random one's by a few tenths of an eV.", "Nothing tests how far the two crystals would react in time, or whether this interface could be grown. Other faces, endings or oxygen contents can give very different values."], "caution": "Some of these results are doubtful; see the notes after them.", "substrate": {"formula": "CaS", "space_group": "Fm-3m", "lattice_lengths_A": [5.684, 5.684, 5.684], "face": "(100)", "cells_in_the_ending": 1, "outer_planes_before_relaxing": "CaS, CaS at 2.8 Å", "on_the_relaxed_bare_face": "each element's outermost atom lies at a depth of 0.0 Å for S and 0.1 Å for Ca", "hse06_gap_eV": 3.4, "r2scan_rvv10_gap_without_spin_orbit_coupling_eV": 2.75, "spin_orbit_coupling_included": false, "bare_ionisation_energy_eV": 5.33, "bare_electron_affinity_eV": 1.93}, "film": {"formula": "InGaSb2", "space_group": "P-4m2", "lattice_lengths_A": [4.445, 4.445, 6.388], "face": "(001)", "cells_in_the_ending": 2, "outer_planes_before_relaxing": "Ga, Sb₂ at 1.5 Å", "on_the_relaxed_bare_face": "each element's outermost atom lies at a depth of 0.0 Å for Sb, 0.0 Å for Ga and 1.8 Å for In", "note": "The lattice lengths are the unstrained crystal's, and the bare levels the strained film's.", "hse06_gap_eV": 0.11, "r2scan_rvv10_gap_without_spin_orbit_coupling_eV": 0.06, "spin_orbit_coupling_included": true, "bare_ionisation_energy_eV": 4.4, "bare_electron_affinity_eV": 4.29}, "fit": "4 cells of InGaSb₂(001) on 5 of CaS(100), with [010] along [01-3], in 80.8 Å² and 134 atoms; the film is strained by +1.1% and +1.1% in the plane and −1.1% along its normal", "values": {"valence_offset_eV": 2.24, "conduction_offset_eV": -1.04, "work_of_separation_J_per_m2": 0.42, "shortest_distance_across_A": 2.46, "interface_dipole_eV": 1.31, "alignment": "straddling (type I), with the lower conduction edge in InGaSb₂ and the higher valence edge in InGaSb₂"}, "standard_errors": {"work_of_separation_J_per_m2": 0.01, "valence_offset_eV": 0.02, "conduction_offset_eV": 0.02, "interface_dipole_eV": 0.08, "shortest_distance_across_A": 0.13}, "definitions": {"valence_offset_eV": "The film's valence edge less the substrate's.", "conduction_offset_eV": "The film's conduction edge less the substrate's.", "work_of_separation_J_per_m2": "The energy to part the interface into two relaxed slabs, with the film still strained.", "shortest_distance_across_A": "The shortest distance between an atom of the substrate and one of the film.", "interface_dipole_eV": "How far joining raises the film's levels against the substrate's, from where a common vacuum level puts them.", "standard_errors": "Rough allowances for tied endings, a field in a slab, charge in r²SCAN's bands or a semimetal's gap on the k-mesh. They aren't statistical, and leave out the method's own error."}, "search": ["the learned potential PET-MAD, with D3's dispersion, relaxed 32 placings of 2 pairs of endings, and has a work of separation of 0.44 J/m² for this one", "CaS ends, before relaxing and in one cell of its face, in CaS, CaS at 2.8 Å", "InGaSb₂(001) is made neutral by a partly filled outer plane, and ends, before relaxing and in 2 cells of its face, in Ga, Sb₂ at 1.5 Å", "InGaSb₂'s indices are on its ordered cell's axes, and its (001) is the (100) face of its parent zincblende"], "other_endings": ["in the same DFT with InGaSb₂ ending in In, Sb₂ at 1.7 Å, which ranks 0.02 J/m² behind: valence offset +2.28 eV, conduction offset −1.00 eV, dipole +1.15 eV and work of separation 0.44 J/m², with a bare ionisation energy of 4.19 eV for InGaSb₂ and In–S nearest across (its joined cell's furthest atom, of In, moved 1.12 Å; less sure, for a rearranged bare slab)", "another pair of endings ties with the first, in this ranking or in the potential's alone, so its values could have come first"], "bonding": "shortest distance across 2.46 Å (Ga–S, the film's atom first); contacts within 1.17 times their covalent radii and 0.7 Å of both atoms' shortest: Ga–S 2.5 per nm² at 2.46–2.48 Å, Sb–Ca 3.7 per nm² at 3.21–3.60 Å", "structure": {"cell_A": [[4.019, 8.039, 0.0], [-8.039, 4.019, 0.0], [0.0, 0.0, 56.0]], "symbols": "Ca S Ca S Ca S Ca S Ca S Ca S Ca S Ca S Ca S Ca S Ca S Ca S Ca S Ca S Ca S Ca S Ca S Ca S Ca S Ca S Ca S Ca S Ca S Ca S Ca S Ca S Ca S Ca S Ca S Ca S Ca S Ca S Ca S Ca S Ca S Ga Sb Sb In In Sb Sb Ga Ga Sb Sb In In Sb Sb Ga Ga Sb Sb In In Sb Sb Ga Ga Sb Sb In In Sb Sb Ga Ga Sb Sb In In Sb Sb Ga Ga Sb Sb In In Sb Sb Ga Ga Sb Sb In In Sb Sb Ga Ga Sb Sb In In Sb Sb Ga", "substrate_atoms": 70, "positions_from_the_learned_potential_A": [[-4.02, 4.02, 6.76], [-2.01, 6.03, 6.68], [-2.01, 6.03, 9.52], [-4.02, 4.02, 9.55], [-4.02, 4.02, 12.37], [-2.01, 6.03, 12.37], [-2.01, 6.03, 15.22], [-4.02, 4.02, 15.22], [-4.02, 4.02, 18.06], [-2.01, 6.03, 18.06], [-2.0, 6.04, 20.88], [-4.02, 4.02, 20.85], [-3.95, 4.14, 23.63], [-1.91, 6.04, 23.65], [-4.02, 8.04, 6.76], [-2.01, 10.05, 6.68], [-2.01, 10.05, 9.52], [-4.02, 8.04, 9.55], [-4.02, 8.04, 12.37], [-2.01, 10.05, 12.37], [-2.01, 10.05, 15.22], [-4.02, 8.04, 15.22], [-4.02, 8.04, 18.06], [-2.01, 10.05, 18.06], [-2.01, 10.07, 20.9], [-4.0, 8.07, 20.96], [-3.95, 7.9, 23.87], [-1.98, 10.21, 23.85], [-4.02, 12.06, 6.76], [-6.03, 6.03, 6.68], [-6.03, 6.03, 9.52], [-4.02, 12.06, 9.55], [0.0, 0.0, 12.37], [-6.03, 6.03, 12.37], [-6.03, 6.03, 15.22], [0.0, 0.0, 15.22], [0.0, 0.0, 18.06], [-6.03, 6.03, 18.06], [-6.03, 6.03, 20.88], [4.0, 8.0, 20.96], [-0.07, 0.14, 23.85], [-6.03, 6.03, 23.62], [0.0, 4.02, 6.76], [2.01, 6.03, 6.68], [2.01, 6.03, 9.52], [0.0, 4.02, 9.55], [0.0, 4.02, 12.37], [2.01, 6.03, 12.37], [2.01, 6.03, 15.22], [0.0, 4.02, 15.22], [0.0, 4.02, 18.06], [2.01, 6.03, 18.06], [2.01, 6.0, 20.9], [0.0, 4.01, 20.85], [-0.08, 3.89, 23.62], [1.99, 5.86, 23.86], [0.0, 8.04, 6.76], [-2.01, 2.01, 6.68], [-2.01, 2.01, 9.52], [0.0, 8.04, 9.55], [0.0, 8.04, 12.37], [-2.01, 2.01, 12.37], [-2.01, 2.01, 15.22], [0.0, 8.04, 15.22], [0.0, 8.04, 18.06], [-2.01, 2.01, 18.06], [-2.02, 1.99, 20.87], [-0.0, 8.04, 20.93], [0.02, 8.03, 23.76], [-2.11, 1.99, 23.64], [-3.11, 7.01, 49.32], [-6.89, 3.89, 49.31], [-5.35, 8.14, 49.3], [-2.11, 4.01, 47.54], [-6.13, 6.01, 47.54], [-4.11, 5.01, 45.83], [-0.1, 3.0, 45.83], [-3.11, 7.02, 44.38], [0.91, 5.01, 44.38], [-7.13, 4.0, 42.91], [-5.12, 8.02, 42.91], [-2.1, 4.0, 41.23], [-6.12, 6.01, 41.23], [-4.11, 5.01, 39.54], [-0.09, 3.0, 39.54], [-3.11, 7.02, 38.07], [0.91, 5.01, 38.07], [-7.13, 4.0, 36.6], [-5.12, 8.02, 36.6], [-2.1, 4.0, 34.91], [-6.12, 6.01, 34.91], [-4.11, 5.01, 33.22], [-0.09, 3.0, 33.22], [-3.11, 7.02, 31.75], [0.91, 5.01, 31.75], [-7.1, 4.05, 30.29], [-5.14, 7.99, 30.3], [-2.08, 3.99, 28.48], [-6.1, 6.02, 28.49], [-4.21, 4.76, 26.75], [0.07, 3.25, 26.75], [1.37, 5.51, 26.21], [-1.1, 0.98, 49.32], [-0.86, 5.9, 49.31], [-3.34, 2.11, 49.3], [-4.11, 10.03, 47.54], [-0.1, 8.02, 47.54], [1.91, 7.02, 45.83], [-2.11, 9.03, 45.83], [-1.1, 0.99, 44.38], [-5.12, 3.0, 44.38], [-1.1, 6.01, 42.91], [-3.11, 1.99, 42.91], [-4.11, 10.03, 41.23], [-0.09, 8.02, 41.23], [1.92, 7.02, 39.54], [-2.1, 9.03, 39.54], [-1.1, 0.99, 38.07], [-5.12, 3.0, 38.07], [-1.1, 6.01, 36.6], [-3.11, 1.99, 36.6], [-4.11, 10.03, 34.91], [-0.09, 8.02, 34.91], [1.92, 7.02, 33.22], [-2.1, 9.03, 33.22], [-1.1, 0.99, 31.75], [-5.12, 3.0, 31.75], [-1.12, 5.95, 30.3], [-3.09, 2.05, 30.3], [-4.13, 10.06, 28.67], [-0.11, 8.03, 28.71], [2.22, 7.75, 27.08], [-2.45, 8.36, 27.08], [-1.47, 10.54, 26.2]], "relaxed_positions_A": [[-4.02, 4.02, 6.76], [-2.01, 6.03, 6.68], [-2.01, 6.03, 9.52], [-4.02, 4.02, 9.55], [-4.02, 4.02, 12.37], [-2.01, 6.03, 12.37], [-2.01, 6.03, 15.22], [-4.02, 4.02, 15.22], [-4.02, 4.02, 18.06], [-2.01, 6.03, 18.06], [-2.0, 6.04, 20.88], [-4.02, 4.03, 20.84], [-3.95, 4.14, 23.63], [-1.91, 6.04, 23.65], [-4.02, 8.04, 6.76], [-2.01, 10.05, 6.68], [-2.01, 10.05, 9.52], [-4.02, 8.04, 9.55], [-4.02, 8.04, 12.37], [-2.01, 10.05, 12.37], [-2.01, 10.05, 15.22], [-4.02, 8.04, 15.22], [-4.02, 8.04, 18.06], [-2.01, 10.05, 18.06], [-2.01, 10.07, 20.9], [-4.0, 8.06, 20.95], [-3.96, 7.9, 23.86], [-1.99, 10.21, 23.84], [-4.02, 12.06, 6.76], [-6.03, 6.03, 6.68], [-6.03, 6.03, 9.52], [-4.02, 12.06, 9.55], [0.0, 0.0, 12.37], [-6.03, 6.03, 12.37], [-6.03, 6.03, 15.22], [0.0, 0.0, 15.22], [0.0, 0.0, 18.06], [-6.03, 6.03, 18.06], [-6.03, 6.03, 20.88], [3.99, 8.01, 20.95], [-0.07, 0.13, 23.84], [-6.04, 6.02, 23.63], [0.0, 4.02, 6.76], [2.01, 6.03, 6.68], [2.01, 6.03, 9.52], [0.0, 4.02, 9.55], [0.0, 4.02, 12.37], [2.01, 6.03, 12.37], [2.01, 6.03, 15.22], [0.0, 4.02, 15.22], [0.0, 4.02, 18.06], [2.01, 6.03, 18.06], [2.01, 6.0, 20.9], [-0.0, 4.01, 20.84], [-0.08, 3.89, 23.62], [1.99, 5.85, 23.85], [0.0, 8.04, 6.76], [-2.01, 2.01, 6.68], [-2.01, 2.01, 9.52], [0.0, 8.04, 9.55], [0.0, 8.04, 12.37], [-2.01, 2.01, 12.37], [-2.01, 2.01, 15.22], [0.0, 8.04, 15.22], [0.0, 8.04, 18.06], [-2.01, 2.01, 18.06], [-2.02, 1.99, 20.87], [-0.0, 8.03, 20.92], [0.01, 8.03, 23.76], [-2.12, 1.99, 23.64], [-3.1, 7.03, 49.36], [-6.88, 3.9, 49.35], [-5.34, 8.15, 49.35], [-2.1, 4.02, 47.58], [-6.12, 6.03, 47.58], [-4.11, 5.03, 45.87], [-0.09, 3.01, 45.87], [-3.1, 7.03, 44.42], [0.92, 5.02, 44.42], [-7.12, 4.02, 42.95], [-5.11, 8.03, 42.95], [-2.1, 4.02, 41.27], [-6.12, 6.03, 41.27], [-4.11, 5.02, 39.58], [-0.09, 3.01, 39.58], [-3.1, 7.03, 38.11], [0.92, 5.02, 38.11], [-7.12, 4.02, 36.64], [-5.11, 8.03, 36.64], [-2.1, 4.02, 34.95], [-6.12, 6.03, 34.95], [-4.11, 5.02, 33.26], [-0.09, 3.01, 33.26], [-3.1, 7.03, 31.79], [0.92, 5.02, 31.79], [-7.09, 4.06, 30.31], [-5.14, 8.0, 30.32], [-2.08, 4.0, 28.52], [-6.1, 6.02, 28.52], [-4.18, 4.82, 26.76], [0.04, 3.21, 26.76], [1.34, 5.49, 26.21], [-1.09, 1.0, 49.36], [-0.85, 5.91, 49.35], [-3.33, 2.12, 49.35], [-4.11, 10.05, 47.58], [-0.09, 8.04, 47.58], [1.92, 7.03, 45.87], [-2.1, 9.04, 45.87], [-1.09, 1.0, 44.42], [-5.11, 3.01, 44.42], [-1.09, 6.03, 42.95], [-3.1, 2.01, 42.95], [-4.11, 10.04, 41.27], [-0.09, 8.03, 41.27], [1.92, 7.03, 39.58], [-2.1, 9.04, 39.58], [-1.09, 1.0, 38.11], [-5.11, 3.01, 38.11], [-1.09, 6.03, 36.64], [-3.1, 2.01, 36.64], [-4.11, 10.04, 34.95], [-0.09, 8.03, 34.95], [1.92, 7.03, 33.26], [-2.1, 9.04, 33.26], [-1.09, 1.0, 31.79], [-5.11, 3.01, 31.79], [-1.11, 5.96, 30.33], [-3.09, 2.06, 30.33], [-4.12, 10.06, 28.71], [-0.1, 8.03, 28.74], [2.22, 7.73, 27.07], [-2.43, 8.38, 27.08], [-1.45, 10.57, 26.22]], "largest_force_eV_per_A": 0.037}, "notes_on_the_results": {"known_limit": "Our DFT code often warns that a k-mesh, which is shifted off Γ, lacks the crystal's symmetry. For 107 bulk crystals with that warning, the HSE06 gaps were within 0.1 eV of VASP's. Its effect on the slabs is untested. ", "warnings": ["InGaSb₂'s bare levels, and so the dipole, are those of its partly filled plane, and may be far from a real surface's. So may the line-up, where the crystals hardly bond.", "r²SCAN inverts InGaSb₂'s bands, at least with spin–orbit coupling, so its shifts are those of its p and s levels at Γ, which were told apart once beforehand. Its edges are less sure for that.", "Alone, the slab of InGaSb₂ has rearranged, moving an atom of Ga by 1.4 Å. Its bare levels are that slab's, and the work is measured against it."]}, "run_times": ["structure search with the learned potential PET-MAD and D3 (134 atoms): 283 s on 16 vCPUs (AMD EPYC).", "r²SCAN+rVV10 potentials and edges of a bulk crystal in our DFT code, 2 runs (2 to 4 atoms): 4 s each on 16 vCPUs (AMD EPYC).", "HSE06 band edges of a bulk crystal in our DFT code, 2 runs (2 to 4 atoms): 6 to 10 s each on 16 vCPUs (AMD EPYC, Intel Xeon).", "r²SCAN+rVV10 relaxation of a slab in our DFT code, 5 runs (64 to 134 atoms): 33 to 353 s each on 16 vCPUs (AMD EPYC, Intel Xeon).", "r²SCAN+rVV10 single point of a slab in our DFT code, 5 runs (64 to 134 atoms): 66 to 744 s each on 16 vCPUs (AMD EPYC, Intel Xeon)."]}